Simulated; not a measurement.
{"material": "amorphous As₂₉Si₁₃Ge₅S₅₃", "family": "chalcogenide glasses", "design": {"Ge": 5, "As": 29, "Sb": 0, "Si": 13, "Ga": 0, "chalcogens": {"S": 100}}, "nominal_atomic_percent": {"As": 29, "Si": 13, "Ge": 5, "S": 53.0}, "method": "One small cell of this glass, which a learned potential quenched from the melt. r²SCAN-D3 in the DFT code relaxed the atoms without spin, in a cell whose volume the potential had set, and HSE06 was run on the result. A gap lies between a cell's highest filled and lowest empty levels at Γ. The gap without tail states leaves about four orbitals per hundred atoms out of each band. The formation energy is from the elements' crystals, with no correction. The quench is many orders of magnitude faster than any real melt's, and the glass has no hydrogen or pores, so a deposited film may be denser or lighter. This composition may crystallise or unmix when it is really melted. In tests r²SCAN-D3 lowered the potential's resting cells by 20 to 75 meV/atom, so the potential's structures are approximate.", "check_against_measurements": "None of these values has been checked against measurements.", "atoms_in_the_cell": {"As": 22, "Ge": 4, "S": 41, "Si": 10}, "shows_crystalline_order": false, "formation_energy_ev_per_atom": -0.293, "r2scan_gap_ev": 1.666, "r2scan_gap_without_tail_states_ev": 2.35, "hse06_gap_ev": 2.192, "hse06_gap_without_tail_states_ev": 2.927, "relaxation": {"converged": true, "steps": 37, "energy_change_ev": -3.717, "largest_force_left_ev_per_angstrom": 0.049}, "structure_from_the_learned_potential": {"cubic_cell_side_angstrom": 13.122, "positions_angstrom": {"As": [[7.52, 10.827, 2.144], [7.679, 6.955, 6.183], [7.217, 5.423, 4.255], [5.88, 6.724, 1.353], [1.354, 9.597, 13.008], [0.51, 2.606, 5.465], [6.46, 5.359, 7.668], [10.664, 5.62, 10.838], [2.447, 9.969, 10.795], [6.039, 8.72, 5.769], [3.822, 7.061, 11.124], [2.518, 3.403, 4.278], [10.235, 6.533, 8.491], [10.619, 7.519, 4.386], [0.517, 11.883, 0.191], [2.327, 0.089, 1.275], [3.597, 9.433, 0.906], [7.603, 11.059, 12.092], [4.315, 11.762, 1.44], [4.907, 8.495, 7.997], [7.382, 10.533, 6.866], [4.742, 3.752, 1.741]], "Ge": [[9.838, 10.605, 3.0], [3.105, 4.283, 13.121], [12.483, 8.385, 3.096], [7.938, 6.295, 9.412]], "S": [[9.301, 4.489, 4.326], [3.039, 9.397, 7.08], [1.241, 0.785, 10.715], [4.451, 5.74, 2.836], [7.452, 8.298, 10.318], [10.849, 1.728, 10.507], [0.51, 3.696, 9.562], [3.683, 3.459, 11.11], [0.854, 0.533, 4.574], [7.418, 12.004, 5.129], [10.005, 3.504, 7.637], [8.517, 4.92, 11.075], [7.743, 6.924, 2.676], [10.014, 1.194, 5.079], [10.504, 7.56, 12.0], [10.539, 8.766, 8.735], [8.855, 0.051, 8.195], [2.148, 5.35, 5.389], [7.624, 9.333, 0.442], [3.938, 11.953, 4.843], [5.692, 11.571, 8.039], [0.615, 6.651, 2.502], [2.8, 6.511, 13.059], [4.461, 9.297, 11.814], [2.492, 12.77, 7.626], [12.305, 6.899, 5.787], [1.98, 7.885, 10.122], [3.873, 13.023, 12.785], [9.709, 10.827, 11.262], [12.32, 0.825, 7.79], [7.982, 12.5, 0.688], [4.411, 6.279, 7.811], [11.245, 9.453, 1.429], [0.606, 10.185, 3.616], [3.842, 2.21, 5.697], [12.436, 3.801, 3.929], [11.142, 12.461, 2.893], [1.06, 3.355, 0.013], [10.082, 9.636, 5.044], [6.332, 4.683, 0.432], [7.127, 2.221, 6.09]], "Si": [[8.338, 0.464, 6.154], [0.288, 5.664, 4.399], [12.553, 11.121, 2.115], [9.091, 2.979, 5.77], [1.658, 2.839, 11.151], [2.706, 0.393, 5.634], [10.393, 1.519, 8.439], [12.806, 1.745, 9.658], [3.89, 11.34, 6.889], [9.521, 8.841, 10.595]]}}, "structure_relaxed_by_dft": {"cubic_cell_side_angstrom": 13.122, "positions_angstrom": {"As": [[7.288, 11.175, 1.277], [7.999, 6.953, 5.683], [7.292, 5.43, 3.832], [6.222, 6.507, 0.636], [3.288, 10.068, 0.839], [0.332, 2.466, 5.773], [7.051, 5.297, 7.32], [10.142, 5.518, 11.595], [3.942, 10.192, 11.54], [6.101, 8.488, 5.455], [2.394, 7.502, 10.61], [2.613, 3.173, 5.338], [10.724, 6.093, 9.161], [10.917, 7.421, 3.699], [1.775, 11.979, 0.593], [2.503, 0.766, 1.976], [5.028, 10.973, 2.3], [7.726, 11.289, 11.27], [4.777, 0.288, 2.693], [5.143, 7.945, 7.694], [7.258, 10.307, 6.71], [3.981, 4.517, 1.809]], "Ge": [[10.322, 10.272, 1.784], [2.317, 4.733, 13.039], [13.08, 8.192, 2.887], [8.252, 6.379, 9.203]], "S": [[9.307, 4.3, 3.856], [3.059, 8.761, 7.195], [0.374, 0.798, 11.17], [4.463, 6.731, 2.075], [7.966, 8.567, 9.684], [10.077, 1.931, 10.319], [13.082, 3.594, 9.607], [3.003, 3.541, 11.221], [0.745, 0.314, 5.089], [7.151, 11.769, 4.972], [9.842, 3.34, 7.172], [7.97, 5.097, 11.024], [7.953, 6.725, 2.13], [9.863, 0.884, 4.789], [10.018, 7.601, 12.44], [11.401, 8.208, 9.342], [8.345, 0.097, 7.926], [1.785, 5.156, 6.189], [6.963, 9.688, 12.71], [3.639, 11.811, 5.36], [5.576, 11.016, 8.156], [1.21, 6.321, 2.865], [1.604, 6.824, 12.63], [4.553, 8.034, 11.133], [2.162, 11.987, 8.224], [12.069, 6.73, 5.594], [1.785, 9.66, 10.921], [4.316, 1.3, 0.721], [10.026, 10.853, 11.258], [11.861, 0.539, 8.024], [7.532, 12.869, 12.885], [4.862, 5.739, 7.343], [12.639, 9.222, 0.914], [0.921, 9.99, 3.79], [3.167, 1.9, 7.162], [12.78, 3.546, 3.864], [11.607, 12.216, 2.189], [0.409, 3.528, 0.15], [10.288, 9.511, 4.101], [5.82, 4.261, 0.521], [6.948, 2.153, 5.46]], "Si": [[8.057, 0.352, 5.809], [0.343, 5.44, 4.622], [0.187, 10.998, 2.021], [8.99, 2.781, 5.269], [0.991, 2.862, 11.342], [2.378, 0.036, 6.435], [9.942, 1.467, 8.239], [12.156, 1.682, 9.793], [3.65, 10.803, 7.247], [9.857, 8.816, 10.686]]}}, "run_times": ["a learned potential's quench at 0.5 K/ps in LAMMPS, 4 melts to a run, 4 runs (400 atoms): 4,575 to 6,637 s each on 4 vCPUs (AMD EPYC, Intel Xeon).", "a learned potential's quench of 6 small cells in LAMMPS (83 atoms): 276 s on 4 vCPUs (AMD EPYC).", "r²SCAN-D3 relaxation, 6 runs (77 to 83 atoms): 72 to 190 s each on 16 vCPUs (AMD EPYC).", "r²SCAN-D3 single point, 6 runs (77 to 83 atoms): 7 to 17 s each on 16 vCPUs (AMD EPYC, Intel Xeon).", "HSE06 single point, 6 runs (77 to 83 atoms): 19 to 45 s each on 16 vCPUs (AMD EPYC, Intel Xeon)."]}